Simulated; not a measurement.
{"formula": "EuPdPt", "space_group": "Imma", "property": "orbital make-up of the electronic states", "method": {"name": "r²SCAN, with Löwdin's projections of the states", "program": "our DFT code", "known_error": "In our tests on 61 crystals, our DFT code and VASP agreed within 0.05 eV on a centre and 1 point on a share nine times in ten, but another choice of orbitals often changes a share by 10 to 60% of itself, and typically moves a centre by 0.1 eV, or by 0.3 for an early metal's d and 0.7 for a metal's p."}, "notes": ["Our DFT code projects the states on free atoms' orbitals, made orthogonal by Löwdin's method, and our own script averages over energy, so counts and shares are approximate.", "A shell's centre is the mean energy of the middle 80% of its filled states, over all its element's atoms, and its marks are the means around their 10% and 90% points. Its count includes its share of the bonds, so a formally empty shell has one too.", "Energies are from the Fermi level, and states are counted down to −12 eV, or −17 for Eu 5d. A shell may have gaps between its marks, so its centre is a mean and needn't be a level. Weight in a distant band can pull a mark far out, and the centre too.", "Densities of states are of both spins, and are converged to about 5%, except beside narrow peaks and in dips. Those at the Fermi level are averaged over about 0.1 eV, so beside a steep edge they take in its tail.", "The rest of the states lies in shells that aren't named, such as most elements' outer s, or in no orbital, as between the atoms. Most metals' empty p shells aren't projected on, so their neighbours' counts and shares take in part of that weight.", "The d shell of Eu is wide enough to take in part of the neighbours' states, so its weight in the filled states and at the Fermi level can be too high.", "These states are calculated without spin–orbit coupling, which would split Eu 4f and Pt 5d.", "The remaining notes are on the crystal's structure and ground state.", "r²SCAN puts Eu's filled 4f levels too high, which narrows the gap of a compound of divalent Eu or closes it, and its volume can be 5% too small.", "r²SCAN can choose the wrong magnetic order in a metal."], "caution": "The crystal's structure or ground state is in some doubt; see the notes after the results.", "values": {"filled_shells": {"Eu 5d": {"electrons_per_atom": 1.6, "centre_eV": -3.1, "lower_mark_eV": -5.2, "upper_mark_eV": -0.7}, "Eu 4f": {"electrons_per_atom": 6.8, "centre_eV": -0.31, "lower_mark_eV": -0.5, "upper_mark_eV": -0.2}, "Pd 4d": {"electrons_per_atom": 9.3, "centre_eV": -3.0, "lower_mark_eV": -4.7, "upper_mark_eV": -1.4}, "Pt 5d": {"electrons_per_atom": 9.0, "centre_eV": -3.19, "lower_mark_eV": -4.9, "upper_mark_eV": -1.3}}, "states_at_the_fermi_level_per_eV_per_atom": 0.85, "mean_states_per_eV_per_atom_in_ranges_from_the_fermi_level": {"−1.5 to 0 eV": 2.06, "−0.3 to 0 eV": 3.99, "0 to 0.3 eV": 0.66, "0 to 1.5 eV": 0.45}, "shares_at_the_fermi_level_percent": {"Eu 4f": 37, "Pt 5d": 20, "Pd 4d": 17, "Eu 5d": 11, "the rest": 14}, "states_at_the_fermi_level_per_eV_per_atom_of_its_element": {"Eu 5d": 0.29, "Eu 4f": 0.95, "Pd 4d": 0.45, "Pt 5d": 0.51}}, "structure": {"cell": {"a": 5.482, "b": 5.468, "c": 7.763}, "sites": [["Eu", "4e", 0, 0.25, 0.6267], ["Pd", "4c", 0.25, 0.25, 0.25], ["Pt", "4a", 0, 0, 0]], "relaxed_in": "r²SCAN", "starting_structure": "a guess, made by putting other elements into another crystal's structure, and relaxing or resizing it with learned potentials"}, "ground_state": {"method": "r²SCAN", "program": "our DFT code", "energy_above_hull_meV_per_atom": 0, "magnetic_order": "ferromagnetic"}, "notes_on_the_results": {"notes": ["Within 1.5 eV of the Fermi level the density of states, per eV and atom and averaged over about 0.1 eV, is highest (7.68) at −0.30 eV. It stays above half of that from −0.42 to −0.18 eV. Within 1.5 eV of the Fermi level it is lowest (0.31) at +0.55 eV.", "The remaining notes are on the crystal's structure and ground state.", "Spin–orbit coupling takes the ground state's density of states at the Fermi level from 0.85 to 1.20 per eV per atom. So large a change may come from a sharp peak, and is then unreliable."]}, "run_times": {"this_property": ["Our DFT code, r²SCAN single point with density of states (6 atoms, 9×9×9 k-mesh, 17×17×17 k-mesh for the density of states, spin-polarised): 87 s on 16 vCPUs (Intel Xeon)."]}}